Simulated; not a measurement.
{"subject": "a clean grain boundary", "material": "CoSi2 (fluorite)", "boundary": "Σ51 (551)[1-10] symmetric tilt boundary", "method": "Plane-wave PAW DFT in our DFT code, at 0 K, without vibrations or spin–orbit coupling. The cell is a periodic bicrystal of 102 atoms, with two equivalent boundaries about 13 Å apart. r²SCAN relaxed its atoms (to 0.01 eV/Å, from a shaken start in place of the program's test for saddles) and its third vector, with the other two held at r²SCAN's bulk lattice. The boundary's energy is the bicrystal's excess over the perfect crystal, on the same k-points in the plane. The work of separation is the energy to part one boundary into two faces in the same repeat, so it has no plastic work and no larger reconstruction. The faces are as the cut leaves them, and may keep part of the boundary. r²SCAN relaxed the faces on a coarser mesh, and their energy is on the bicrystal's. The values in PBEsol and RPBE are single points on r²SCAN's structures, scaled evenly to each method's own bulk volume. The bicrystal's mesh has 72 k-points, a Gaussian smearing of 0.15 eV is extrapolated to none, and the smooth cutoff's middle is 510 eV in r²SCAN, 450 eV in PBEsol and 450 eV in RPBE. The search for lower electronic states was on for these energies.", "search": "Potentials only proposed the structures. 1,192 trials, many with annealing, varied the grains' slide and the boundary's number of atoms, in repeats of up to 2 coincidence cells, at the crystal's own composition. Most ran on the learned potential NEP89, and the learned potential PET-MAD ranked the best. The first two searches, which were independent, ended on the same energy. r²SCAN relaxed 5 candidates, and this is the lowest that ended soundly, or the simplest within 0.003 J/m² plus 0.7% of it. The cut is the weakest that the potential found among 97 flat and wavy ones, with the two weakest compared in r²SCAN.", "lab_check": "Our energies of conducting compounds' boundaries have no lab check, as we found no usable measurement.", "our_tests": "These are of samples from all our crystals. Of 62 boundaries searched again, about three times as long and from other seeds, 4 fell by 3 to 5% in energy and no other by over 1%. In 30, grains 1.7 times as thick changed the energy by 1.3% on average (at most 6.5%), and the excess volume by 0.03 Å (10% of its mean). Relaxing 13 again, with no symmetry and the program's own tolerances and test for saddles, left 12 within 0.5%, while one grain of the other transformed. On six, VASP's r²SCAN was within 3% of our DFT code's in the work of separation, and in the energy within 4%, or 0.003 J/m² for a twin of 0.02.", "doubts": ["Its work of separation is an upper bound, as a larger repeat or a further search may find a weaker cut.", "Some of these results are doubtful; see the notes after them."], "geometry": {"relation": "The upper grain is the lower one turned by 180° about the boundary's normal.", "disorientation_deg": 16.1, "lower_grain's_directions": {"x": "[1-10]", "y": "[1 1 -10]"}, "r²SCAN_lattice_constants_A": [5.316, 5.316, 5.316], "in_series": ["symmetric tilt about [1-10], at 163.9° (the tilt angle, which is 0° on (001))"]}, "boundary_energy_J_m2": {"r²SCAN": 0.989, "PBEsol": 0.946, "RPBE": 0.805}, "work_of_separation_J_m2": {"r²SCAN": 2.86, "PBEsol": 3.0, "RPBE": 2.22}, "agreement": "The methods agree on the sign of the boundary's energy, and span 19% of r²SCAN's value. The methods agree on the sign of the work of separation, and span 27% of r²SCAN's value.", "r²SCAN_form": {"about": "A bond joins unlike atoms within 2.88 Å, so any between like atoms go uncounted. An atom is disturbed if its nearest shells, of twelve or more atoms, lie, as a root mean square, over a tenth of the shortest bond from their places in either grain. A hole's radius is the distance from its middle to the nearest nucleus. Counts are for one boundary.", "excess_volume_A3_per_A2": 0.02, "repeat_in_coincidence_cells": 1, "repeat's_area_A2": 50.4, "the_boundary's_plane_is": "no mirror or glide plane", "disturbed_atoms_per_nm2": 71.4, "net_bonds_missing_per_nm2": 5.9, "bonds_cut_in_separation_per_nm2": 13.9, "shortest_distances_A": {"bicrystal": {"Co–Co": 2.89, "Co–Si": 2.21, "Si–Si": 2.33}, "bulk": {"Co–Co": 3.76, "Co–Si": 2.3, "Si–Si": 2.66}}, "roomiest_hole's_radius_A": {"bicrystal": 2.39, "bulk": 2.3}}, "r²SCAN_sites": {"about": "The 12 most disturbed of the boundary's unlike sites, and then the bulk's.", "columns": ["element", "height_over_the_boundary_A", "in_each_repeat", "bonds", "shortest_bond_A", "mean_bond_A", "voronoi_volume_A3", "bader_charge_e"], "rows": [["Si", -0.62, 1, 3, 2.32, 2.34, 15.1, 0.35], ["Si", -0.35, 1, 4, 2.22, 2.31, 14.4, 0.31], ["Co", -0.12, 1, 7, 2.22, 2.28, 11.4, -1.04], ["Co", 0.62, 1, 7, 2.21, 2.34, 12.1, -0.81], ["Si", -2.94, 1, 3, 2.23, 2.26, 14.6, 0.4], ["Si", 0.91, 1, 4, 2.24, 2.29, 12.7, 0.53], ["Co", -3.08, 1, 7, 2.21, 2.29, 11.7, -0.98], ["Si", -2.25, 1, 3, 2.28, 2.29, 15.4, 0.49], ["Si", -0.08, 1, 4, 2.25, 2.29, 12.4, 0.6], ["Si", -1.76, 1, 4, 2.21, 2.23, 12.3, 0.7], ["Si", 2.6, 1, 4, 2.21, 2.24, 12.4, 0.5], ["Co", 1.79, 1, 8, 2.27, 2.41, 12.0, -0.66], ["Co", "bulk", null, 8, 2.3, 2.3, 10.6, -1.16], ["Si", "bulk", null, 4, 2.3, 2.3, 13.5, 0.58]]}, "r²SCAN_other_forms": [{"repeat_in_coincidence_cells": 1, "boundary_energy_J_m2": 1.049, "excess_volume_A3_per_A2": -0.01}, {"repeat_in_coincidence_cells": 1, "boundary_energy_J_m2": 1.156, "excess_volume_A3_per_A2": 0.08}], "r²SCAN_structure": {"about": "The relaxed bicrystal, in Cartesian Å. One boundary lies at z = 12.68, and the other at about 0.", "cell": [[3.759, 0.0, 0.0], [1.879, 13.421, 0.0], [0.0, 0.0, 25.352]], "atoms": ["Co 3.76 13.30 0.62", "Si 1.88 12.00 0.91", "Si 1.88 8.59 1.59", "Si 1.88 5.99 1.74", "Co 3.76 1.86 1.79", "Si 1.88 3.34 1.80", "Co 3.76 7.39 1.85", "Si 1.88 0.87 2.60", "Si 3.76 11.83 2.67", "Co 1.88 10.55 2.72", "Si 3.76 9.28 3.12", "Si 3.76 5.97 3.56", "Co 1.88 4.70 3.63", "Si 3.76 3.43 3.78", "Si 3.76 1.00 4.27", "Co 3.76 13.18 4.50", "Si 1.88 11.86 4.64", "Si 1.88 9.26 4.86", "Co 3.76 7.87 4.86", "Si 1.88 6.49 5.21", "Si 1.88 3.83 5.71", "Co 3.76 2.51 5.94", "Si 1.88 1.22 6.25", "Si 3.76 12.08 6.53", "Co 1.88 10.73 6.60", "Si 3.76 9.43 6.67", "Si 3.76 6.85 7.03", "Co 1.88 5.52 7.25", "Si 3.76 4.18 7.51", "Si 3.76 1.49 8.03", "Co 1.88 0.14 8.34", "Si 1.88 12.25 8.36", "Si 1.88 9.77 8.71", "Co 3.76 8.47 8.71", "Si 1.88 7.17 8.85", "Si 1.88 4.49 9.25", "Co 3.76 3.16 9.59", "Si 1.88 1.87 9.74", "Si 3.76 12.57 10.43", "Co 1.88 11.29 10.50", "Si 3.76 9.95 10.55", "Si 3.76 7.43 10.75", "Co 1.88 6.16 10.85", "Si 3.76 4.94 10.91", "Si 1.88 2.14 12.05", "Si 1.88 12.55 12.32", "Co 3.76 3.41 12.55", "Si 1.88 10.10 12.56", "Co 3.76 8.81 12.59", "Si 1.88 4.75 12.60", "Si 1.88 7.47 12.66", "Co 1.88 0.12 13.29", "Si 3.76 1.43 13.59", "Si 3.76 4.83 14.26", "Si 3.76 7.43 14.42", "Co 1.88 11.56 14.47", "Si 3.76 10.08 14.48", "Co 1.88 6.03 14.52", "Si 3.76 12.55 15.27", "Si 1.88 1.59 15.35", "Co 3.76 2.87 15.39", "Si 1.88 4.14 15.79", "Si 1.88 7.46 16.24", "Co 3.76 8.72 16.31", "Si 1.88 9.99 16.45", "Si 1.88 12.42 16.94", "Co 1.88 0.24 17.18", "Si 3.76 1.56 17.32", "Si 3.76 4.16 17.53", "Co 1.88 5.55 17.54", "Si 3.76 6.93 17.89", "Si 3.76 9.59 18.39", "Co 1.88 10.91 18.62", "Si 3.76 12.20 18.93", "Si 1.88 1.34 19.21", "Co 3.76 2.69 19.27", "Si 1.88 4.00 19.35", "Si 1.88 6.57 19.71", "Co 3.76 7.90 19.93", "Si 1.88 9.24 20.19", "Si 1.88 11.93 20.70", "Co 3.76 13.28 21.01", "Si 3.76 1.17 21.04", "Si 3.76 3.65 21.38", "Co 1.88 4.95 21.39", "Si 3.76 6.25 21.52", "Si 3.76 8.94 21.92", "Co 1.88 10.26 22.27", "Si 3.76 11.55 22.41", "Si 1.88 0.85 23.10", "Co 3.76 2.13 23.17", "Si 1.88 3.47 23.23", "Si 1.88 5.99 23.42", "Co 3.76 7.27 23.52", "Si 1.88 8.49 23.59", "Si 3.76 11.28 24.73", "Si 3.76 0.87 25.00", "Co 1.88 10.01 25.23", "Si 3.76 3.32 25.24", "Co 1.88 4.61 25.27", "Si 3.76 8.67 25.27", "Si 3.76 5.95 25.33"]}, "notes_on_the_results": {"doubts": ["So one of another composition may be lower.", "Few or none of the search's random starts led straight to this form, so a lower one may well exist.", "The grains are distorted even in their middles (an atom's neighbours lie up to 0.20 Å from their places), so the two boundaries interact. ", "Its other forms may differ from it only in their grains' thickness."]}, "run_times": ["search for the boundary's low forms, on the learned potential NEP89 (in LAMMPS) and the learned potential PET-MAD, 2 runs: 1,133 to 1,161 s each on 16 vCPUs (AMD EPYC).", "r²SCAN relaxation of the bulk, in our DFT code (3 atoms): 19 s on 16 vCPUs (AMD EPYC).", "r²SCAN relaxation of one form of the boundary, with single points of it and of the perfect crystal, in our DFT code, 4 runs (96 to 102 atoms): 333 to 768 s each on 16 vCPUs (AMD EPYC, Intel Xeon).", "r²SCAN relaxation of one form of the boundary, with single points of it and of the perfect crystal, in our DFT code (204 atoms): 483 s on 32 vCPUs (AMD EPYC).", "r²SCAN single points of the bicrystal and the perfect crystal, in our DFT code, 2 runs (102 atoms): 943 to 1,016 s each on 32 vCPUs (AMD EPYC).", "search for the weakest cut, on the learned potential PET-MAD (102 atoms): 110 s on 16 vCPUs (Intel Xeon).", "r²SCAN relaxation and single point of the cleaved cell, in our DFT code, 2 runs (102 atoms): 812 to 821 s each on 32 vCPUs (AMD EPYC).", "PBEsol relaxation of the bulk, in our DFT code (3 atoms): 15 s on 16 vCPUs (AMD EPYC).", "PBEsol single points of the bicrystal and the perfect crystal, in our DFT code (102 atoms): 618 s on 16 vCPUs (AMD EPYC).", "PBEsol single point of the cleaved cell, in our DFT code (102 atoms): 263 s on 32 vCPUs (AMD EPYC).", "RPBE relaxation of the bulk, in our DFT code (3 atoms): 15 s on 16 vCPUs (AMD EPYC).", "RPBE single points of the bicrystal and the perfect crystal, in our DFT code (102 atoms): 637 s on 16 vCPUs (AMD EPYC).", "RPBE single point of the cleaved cell, in our DFT code (102 atoms): 317 s on 32 vCPUs (AMD EPYC).", "r²SCAN single points of the bicrystal and the perfect crystal, in our DFT code (96 atoms): 1,008 s on 16 vCPUs (AMD EPYC)."]}